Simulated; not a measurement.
{"formula": "SrBi4Si3O13", "space_group": "P6_3", "property": "orbital make-up of the electronic states", "method": {"name": "r²SCAN, with Löwdin's projections of the states", "program": "our DFT code", "known_error": "In our tests on 61 crystals, our DFT code and VASP agreed within 0.05 eV on a centre and 1 point on a share nine times in ten, but another choice of orbitals often changes a share by 10 to 60% of itself, and typically moves a centre by 0.1 eV, or by 0.3 for an early metal's d and 0.7 for a metal's p."}, "notes": ["Our DFT code projects the states on free atoms' orbitals, made orthogonal by Löwdin's method, and our own script averages over energy, so counts and shares are approximate.", "A shell's centre is the mean energy of the middle 80% of its filled states, over all its element's atoms, and its marks are the means around their 10% and 90% points. Its count includes its share of the bonds, so a formally empty shell has one too.", "What a shell has below the lowest energy that is counted, as in the 2s bands of N, O and F, is left out, so its count can be short.", "Energies are from the valence-band top, and states are counted down to −12 eV, or −17 for Bi 6s. A shell may have gaps between its marks, so its centre is a mean and needn't be a level. Weight in a distant band can pull a mark far out, and the centre too.", "The shares of the highest filled and the lowest empty state are means over any states that are degenerate with them. Those within 0.3 eV can differ, since a flatter band nearby can outweigh that state.", "The rest of the states lies in shells that aren't named, such as most elements' outer s, or in no orbital, as between the atoms. Most metals' empty p shells aren't projected on, so their neighbours' counts and shares take in part of that weight.", "The empty d shell of Sr is projected on for the shares, and not for the counts.", "The d shell of Sr is wide enough to take in part of the neighbours' states, so its weight in the filled states can be too high.", "These states are calculated without spin–orbit coupling, which would split Bi 6p.", "The remaining notes are on the crystal's structure and ground state.", "With spin–orbit coupling a gap in r²SCAN is usually too narrow, so it needn't be nearer the real one than the gap without."], "caution": "The crystal's structure or ground state is in some doubt; see the notes after the results.", "structure": {"cell": {"a": 9.671, "c": 7.227}, "sites": [["Sr", "2b", "1/3", "2/3", -0.0046], ["Bi", "2b", "1/3", "2/3", 0.4825], ["Bi", "6c", 0.0137, 0.2385, 0.7901], ["Si", "6c", 0.0231, 0.6214, 0.752], ["O", "2a", 0, 0, 0.3497], ["O", "6c", 0.0697, 0.7395, 0.5704], ["O", "6c", 0.0984, 0.7513, 0.9223], ["O", "6c", 0.1179, 0.5228, 0.7431], ["O", "6c", 0.1678, 0.4939, 0.2703]], "relaxed_in": "r²SCAN", "starting_structure": "a guess, made by putting other elements into another crystal's structure, and relaxing or resizing it with learned potentials"}, "values": {"filled_shells": {"Bi 6s": {"electrons_per_atom": 1.8, "centre_eV": -7.94, "lower_mark_eV": -9.8, "upper_mark_eV": -0.7}, "Bi 6p": {"electrons_per_atom": 1.3, "centre_eV": -3.72, "lower_mark_eV": -5.6, "upper_mark_eV": -1.5}, "Si 3p": {"electrons_per_atom": 0.9, "centre_eV": -4.22, "lower_mark_eV": -5.8, "upper_mark_eV": -2.3}, "O 2p": {"electrons_per_atom": 5.1, "centre_eV": -2.65, "lower_mark_eV": -5.6, "upper_mark_eV": -0.8}}, "shares_within_0.3_eV_of_the_valence_band_top_percent": {"O 2p": 79, "Bi 6s": 14, "Bi 6p": 4, "the rest": 2}, "shares_within_0.3_eV_of_the_conduction_band_bottom_percent": {"Bi 6p": 66, "O 2p": 13, "Sr 4d": 3, "Si 3p": 2, "Bi 6s": 1, "the rest": 16}, "shares_of_the_highest_filled_state_percent": {"O 2p": 78, "Bi 6s": 14, "Bi 6p": 5, "the rest": 2}, "shares_of_the_lowest_empty_state_percent": {"Bi 6p": 65, "O 2p": 14, "Sr 4d": 4, "Si 3p": 2, "the rest": 15}}, "ground_state": {"method": "r²SCAN", "program": "our DFT code", "energy_above_hull_meV_per_atom": 7, "magnetic_order": "none"}, "notes_on_the_results": {"notes": ["The remaining notes are on the crystal's structure and ground state.", "The ground state's band edges weren't searched for again with spin–orbit coupling, so its gap with that may be too wide.", "Without spin–orbit coupling, a wide gap in r²SCAN of an oxide of Bi is typically within about 10% of the measured edge of absorption."]}, "run_times": {"this_property": ["Our DFT code, r²SCAN single point with density of states, 2 runs (42 atoms, 36 k-points, 392-point k-mesh for the density of states): 91 s to 1.9 min each on 16 vCPUs (AMD EPYC).", "Of these, the runs added for the analysis of the shells (methods run: r²SCAN) used 30 vCPU-minutes.", "Of these, the runs added for the analysis of the band edges (methods run: r²SCAN) used 24 vCPU-minutes.", "A calculation may also rest on runs that weren't added for it."]}}